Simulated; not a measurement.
{"subject": "Segregation of B to the Σ9 (114)[1-10] symmetric tilt boundary of Ir (fcc)", "series": ["Guests at the Σ9 (114)[1-10] symmetric tilt boundary of Ir (fcc), in which the guest changes", "B at the grain boundaries of Ir (fcc), in which the boundary changes", "B at the Σ9 (114)[1-10] symmetric tilt boundary of fcc metals, in which the host changes"], "method": "Plane-wave PAW r²SCAN, at a cutoff of 570 eV, with no spin–orbit coupling, zero-point energy or entropy. The periodic cell has 200 sites and one guest for every 1.25 nm² of the boundary, 10.9 Å from its images. Its size is fixed, and its second boundary, whose atoms are held, is 11.6 Å away. The learned potential PET-MAD proposed forms at the boundary from 80 starts. r²SCAN relaxed 7 of those forms, mostly the likeliest to be lowest. The perfect crystal, in a cell of 108 sites, was searched likewise. The starts had the guest both on sites and in holes, and an atom that it replaces goes to the perfect crystal. A guest beside a vacancy wasn't tried, and a large one may lie lower there. Relaxations ran to 0.015 eV/Å, looser than the program's default, on 4 k-points with a Gaussian smearing of 0.25 eV. Each energy is a single point on 21 k-points, at a smearing of 0.15 eV, with a search for lower electronic states, extrapolated to no smearing. In those the program solves a few k-points and interpolates to the rest, which isn't its default, and the search's trials take a coarser mesh. The other cells' meshes are about as dense. The other methods are such single points on r²SCAN's lowest structures, scaled to their own volume of Ir: PBEsol (330 eV, lengths × 0.9959) and RPBE (330 eV, lengths × 1.011). Neighbours are an element's atoms up to 1.25 times as far as its nearest. A segregation energy is a form's energy less that of the guest's lowest form in the perfect crystal, so a negative one means that the boundary binds it. Whether the guest would dissolve or precipitate isn't tested.", "known_errors": "In our tests on 14 cases in metals, twice the area moved the lowest segregation energy by 0.04 eV on average (6% of the mean size, and at most 0.20 eV), and the change in the work of separation by 0.05 eV on average (5% of the mean size, and at most 0.39 eV). Harder searches on other potentials found a form over 0.05 eV lower, in the bulk or at the boundary, in none of 40 random cases, and on the faces in 1 of 40.", "lab_check": "This sort missed its lab check, of segregation energies in metals. Differences between guests' enthalpies in one metal were off by 0.43 eV, or 139% of their measured size. The median of three of our higher-energy boundaries stood for a polycrystal. Ours is the lowest site's energy at 0 K, while a measurement is made hot, and averages over many sites.", "clean_boundary": {"method": "r²SCAN", "crystal": "fcc", "sigma": 9, "disorientation_deg": 38.94, "energy_J_m2": 1.63, "excess_volume_A": 0.31, "work_of_separation_J_m2": 4.76, "roomiest_hole_radius_A": 2.07, "roomiest_hole_radius_in_the_bulk_A": 1.92, "repeat_in_coincidence_cells": 1, "found_by": "A search of 18,417 trials on interatomic potentials, ranked by the learned PET-MAD, varied the grains' slide, the boundary's number of atoms and its repeat, at the crystal's composition. r²SCAN relaxed the lowest candidates, and this is the lowest of those that ended soundly, or the simplest that ties with it. Another form lies within 3% of its energy."}, "in_the_perfect_crystal": [{"form": "interstitial", "r²SCAN": {"nearest_site_of_the_clean_cell_A": 1.92, "guest_to_neighbours_A": {"Ir": [2.05, 2.05, 2.05, 2.05, 2.05, 2.05]}, "guest_Voronoi_volume_A3": 8.6, "largest_move_of_the_host_A": 0.13, "guest_Bader_charge_e": 0.39}}, {"form": "in place of Ir", "r²SCAN": {"site_without_the_guest": {"neighbours": "12 Ir at a mean 2.72 Å", "Voronoi_volume_A3": 14.2}, "guest_off_that_site_A": 1.4, "guest_to_neighbours_A": {"Ir": [2.04, 2.04, 2.04, 2.04, 2.45]}, "guest_Voronoi_volume_A3": 12.5, "largest_move_of_the_host_A": 0.07, "guest_Bader_charge_e": 0.48, "above_the_lowest_eV": 0.61}}], "at_the_boundary": [{"form": "interstitial, 0.7 Å from the plane", "such_places_per_nm2": 3.19, "r²SCAN": {"nearest_site_of_the_clean_cell_A": 1.94, "guest_to_neighbours_A": {"Ir": [2.07, 2.09, 2.09, 2.17, 2.17, 2.57]}, "guest_Voronoi_volume_A3": 10.2, "largest_move_of_the_host_A": 0.22, "guest_Bader_charge_e": 0.41, "segregation_energy_eV": -1.68}}, {"form": "interstitial, 0.3 Å from the plane", "such_places_per_nm2": 3.19, "r²SCAN": {"nearest_site_of_the_clean_cell_A": 1.92, "guest_to_neighbours_A": {"Ir": [2.05, 2.07, 2.07, 2.12, 2.12]}, "guest_Voronoi_volume_A3": 10.2, "largest_move_of_the_host_A": 0.13, "guest_Bader_charge_e": 0.4, "segregation_energy_eV": -1.46}}, {"form": "interstitial, 2.1 Å from the plane", "such_places_per_nm2": 3.19, "r²SCAN": {"nearest_site_of_the_clean_cell_A": 1.96, "guest_to_neighbours_A": {"Ir": [2.11, 2.11, 2.12, 2.12, 2.2, 2.2, 2.56]}, "guest_Voronoi_volume_A3": 9.4, "largest_move_of_the_host_A": 0.25, "guest_Bader_charge_e": 0.33, "segregation_energy_eV": -1.41}}, {"form": "interstitial, 0.9 Å from the plane", "such_places_per_nm2": 3.19, "r²SCAN": {"nearest_site_of_the_clean_cell_A": 1.96, "guest_to_neighbours_A": {"Ir": [2.07, 2.09, 2.09, 2.11, 2.11, 2.42]}, "guest_Voronoi_volume_A3": 10.1, "largest_move_of_the_host_A": 0.14, "guest_Bader_charge_e": 0.38, "segregation_energy_eV": -1.39}}, {"form": "interstitial, 0.5 Å from the plane", "such_places_per_nm2": 3.19, "r²SCAN": {"nearest_site_of_the_clean_cell_A": 1.8, "guest_to_neighbours_A": {"Ir": [2.03, 2.04, 2.1, 2.11, 2.11]}, "guest_Voronoi_volume_A3": 11.2, "largest_move_of_the_host_A": 0.23, "guest_Bader_charge_e": 0.43, "segregation_energy_eV": -1.27}}, {"form": "interstitial, 2.0 Å from the plane", "such_places_per_nm2": 3.19, "r²SCAN": {"nearest_site_of_the_clean_cell_A": 1.95, "guest_to_neighbours_A": {"Ir": [2.1, 2.1, 2.14, 2.15, 2.24, 2.24, 2.34]}, "guest_Voronoi_volume_A3": 9.3, "largest_move_of_the_host_A": 0.19, "guest_Bader_charge_e": 0.31, "segregation_energy_eV": -1.27}}], "lowest_form": {"segregation_energy_eV": {"r²SCAN": -1.68, "PBEsol": -1.9, "RPBE": -1.56}, "agreement": "The methods agree on the sign. In r²SCAN, PBEsol and RPBE the boundary binds the guest. They span 0.34 eV, or 18% of the largest."}, "cohesion": {"method": "The cell is parted at the weakest cut that was found for the clean boundary (others may be as weak) by 13 Å of vacuum, with a dipole correction, and relaxed. The change in the work of separation is the guest's energy on the faces less that in its lowest form at the boundary (Rice and Wang's measure), so a positive one strengthens it and a negative one embrittles it. This is ideal brittle parting, with no plasticity, and it matters only as far as the guest gathers there. r²SCAN relaxed 1 of the potential's forms on the faces.", "lab_check": "This sort passed its lab check, of the sign of a guest's effect on cohesion in metals. Most of those measurements are loose, and the size of the change is unchecked.", "doubts": ["Some of these results are doubtful; see the notes after them."], "with_the_guest_in_its_lowest_form_on_or_just_under_either_face": {"form": "added, 1.4 Å beneath the outermost plane of a face, though open to the vacuum", "r²SCAN": {"guest_to_neighbours_A": {"Ir": [2.07, 2.07, 2.1, 2.1, 2.45]}, "largest_move_of_the_host_A": 0.09, "guest_Bader_charge_e": 0.27, "change_in_work_function_eV": 0.02, "segregation_energy_eV": -2.39}, "change_in_work_of_separation_eV_per_guest": {"r²SCAN": -0.71, "PBEsol": -0.5, "RPBE": -0.53}, "at_this_coverage": {"r²SCAN": {"J_m2": -0.09, "percent_of_the_clean_work": -1.9}}, "agreement": "The methods agree on the sign. In r²SCAN, PBEsol and RPBE it lowers the work of separation of the boundary. They span 0.21 eV, or 30% of the largest."}, "with_the_guest_left_where_that_cut_finds_it": "the same form", "notes_on_the_results": {"doubts": ["The parted cell's thin grains or its second boundary changed as it relaxed. "]}}, "structure": {"about": "The lowest form at the boundary, relaxed in r²SCAN, in Å, from the guest outwards. The boundary is normal to z.", "cell": [[10.875, 0.0, 0.0], [5.438, 11.535, 0.0], [0.0, 0.0, 23.283]], "atoms": "B 0.00 0.00 0.00; Ir 0.00 1.64 1.25; Ir -1.38 -0.48 -1.50; Ir 1.38 -0.48 -1.50; Ir 1.41 -0.76 1.47; Ir -1.41 -0.76 1.47; Ir 0.00 -2.57 -0.13; Ir 1.38 2.21 -0.94; Ir -1.38 2.21 -0.94; Ir 0.00 1.42 -3.06; Ir 2.74 1.62 1.21; Ir -2.75 1.61 1.21; Ir -2.75 -2.45 -0.18; Ir 2.75 -2.45 -0.18; Ir 1.37 1.31 3.41; Ir -1.37 1.31 3.41; Ir 0.00 -1.11 -3.83; Ir 0.00 -3.05 2.59; Ir 1.36 -3.03 -2.46; Ir -1.36 -3.03 -2.46; Ir 2.72 1.40 -3.06; Ir -2.73 1.39 -3.06; Ir 0.00 4.33 0.23; Ir -4.07 -0.47 -1.51; Ir 4.07 -0.47 -1.51; Ir -4.08 -0.75 1.42; Ir 4.08 -0.75 1.42; Ir 1.36 -1.23 4.08; Ir -1.36 -1.23 4.08; Ir 0.00 4.04 -2.33; Ir 1.37 3.80 2.39; Ir -1.37 3.80 2.39; Ir 4.08 2.19 -0.95; Ir -4.08 2.19 -0.95; Ir 2.72 -3.01 2.52; Ir -2.72 -3.01 2.52; Ir 2.73 -1.11 -3.86; Ir -2.73 -1.11 -3.86; Ir 2.72 4.33 0.23; Ir -2.73 4.33 0.23; Ir 0.00 -5.01 -1.20; Ir 1.35 -4.97 1.17; Ir -1.35 -4.97 1.17; Ir 2.72 4.03 -2.33; Ir -2.72 4.03 -2.33; Ir 4.08 1.31 3.41; Ir -4.08 1.31 3.41; Ir 1.36 0.82 -5.34; Ir -1.36 0.82 -5.34; Ir 0.00 0.63 5.58; Ir -4.08 -3.04 -2.46; Ir 0.00 3.24 4.64; Ir 1.36 3.34 -4.51; Ir -1.36 3.34 -4.51; Ir 5.44 1.55 1.19; Ir 2.73 -4.98 -1.18; Ir -2.73 -4.98 -1.18; Ir 4.08 -1.23 4.07; Ir -4.08 -1.23 4.07; Ir -5.44 -2.40 -0.19; Ir 0.00 -3.63 -4.76; Ir 4.08 3.78 2.39; Ir 2.72 0.64 5.58; Ir -2.73 0.64 5.58; Ir 2.72 3.24 4.64; Ir -2.72 3.24 4.64; Ir 1.36 -3.79 4.88; Ir -1.36 -3.79 4.88; Ir 5.44 1.39 -3.05; Ir 1.36 -1.70 -6.08; Ir -1.36 -1.70 -6.08; Ir 2.72 -3.63 -4.76; Ir -2.72 -3.63 -4.76; Ir 0.00 -1.89 6.32; Ir -4.08 -5.05 1.21; Ir -5.44 -3.01 2.50; Ir 0.00 -5.70 3.53; Ir 1.36 -5.57 -3.50; Ir -1.36 -5.57 -3.50; Ir -5.44 -1.12 -3.83; Ir 4.08 0.82 -5.34; Ir -4.08 0.82 -5.34; Ir 4.07 3.34 -4.51; Ir 5.44 4.33 0.23; Ir 2.72 -1.89 6.31; Ir -2.72 -1.89 6.31; Ir 5.44 4.03 -2.33; Ir 2.71 -5.69 3.53; Ir -2.71 -5.69 3.53; Ir 0.00 2.73 -6.79; Ir -4.08 -3.79 4.86; Ir -5.44 -4.97 -1.17; Ir 1.36 2.57 6.89; Ir -1.36 2.57 6.89; Ir 4.08 -1.70 -6.09; Ir -4.09 -1.70 -6.09; Ir 0.00 0.18 -7.58; Ir -4.08 -5.56 -3.50; Ir 2.72 2.73 -6.79; Ir -2.72 2.73 -6.79; Ir 5.44 0.63 5.58; Ir 0.00 5.29 -5.77; Ir -6.80 -3.04 -2.46; Ir 5.44 3.25 4.64; Ir 1.36 0.04 7.82; Ir 1.36 5.17 5.87; Ir -1.36 0.04 7.82; Ir -1.36 5.17 5.87; Ir 2.72 0.18 -7.58; Ir -2.72 0.18 -7.58; Ir -5.44 -3.64 -4.76; Ir 6.79 3.78 2.39; Ir 2.72 5.29 -5.77; Ir -2.72 5.29 -5.77; Ir 1.36 -4.31 -7.01; Ir -1.36 -4.31 -7.01; Ir 0.00 -4.42 7.14; Ir 4.08 2.57 6.89; Ir -4.08 2.57 6.89; Ir -5.44 -1.89 6.30; Ir -6.80 -5.05 1.21; Ir 0.00 -2.38 -8.25; Ir -5.44 -5.69 3.54; Ir 6.80 3.34 -4.50; Ir 4.08 0.03 7.82; Ir 4.08 5.18 5.87; Ir -4.08 0.03 7.82; Ir 2.72 -4.42 7.14; Ir -2.72 -4.42 7.14; Ir 2.72 -2.38 -8.25; Ir -2.72 -2.38 -8.25; Ir 1.36 -2.49 8.58; Ir -1.36 -2.49 8.58; Ir 5.44 2.73 -6.79; Ir -6.80 -3.79 4.86; Ir -4.08 -4.32 -7.01; Ir 0.00 4.49 8.15; Ir 5.43 0.18 -7.59; Ir 0.00 1.96 9.20; Ir 1.36 4.64 -8.09; Ir -1.36 4.64 -8.09; Ir -6.80 -5.56 -3.50; Ir 1.36 1.96 -9.18; Ir -1.36 1.96 -9.18; Ir 5.44 5.29 -5.77; Ir 2.72 4.49 8.16; Ir -2.72 4.49 8.16; Ir 2.72 1.96 9.20; Ir -2.72 1.96 9.20; Ir 4.08 -2.49 8.58; Ir -4.08 -2.49 8.58; Ir -5.44 -4.42 7.14; Ir 0.00 -0.63 10.12; Ir -5.44 -2.39 -8.24; Ir 4.08 4.65 -8.09; Ir 0.00 -0.31 -10.19; Ir 4.08 1.96 -9.18; Ir -4.08 1.96 -9.18; Ir 6.79 5.18 5.87; Ir 0.00 -4.84 -9.26; Ir 2.72 -0.63 10.12; Ir -2.72 -0.63 10.12; Ir 2.72 -0.31 -10.19; Ir -2.72 -0.31 -10.19; Ir -6.80 -4.32 -7.01; Ir 1.36 -5.11 9.31; Ir -1.36 -5.11 9.31; Ir 5.44 4.49 8.16; Ir 2.72 -4.84 -9.26; Ir -2.72 -4.84 -9.26; Ir 5.43 1.96 9.20; Ir 1.36 -2.61 -10.46; Ir -1.36 -2.61 -10.46; Ir 0.00 4.04 -10.40; Ir 0.00 -3.27 10.70; Ir 1.36 3.87 10.51; Ir -1.36 3.87 10.51; Ir -4.08 -5.11 9.32; Ir 2.72 4.04 -10.40; Ir -2.72 4.04 -10.40; Ir -5.44 -0.63 10.12; Ir 2.72 -3.27 10.70; Ir -2.72 -3.27 10.70; Ir 4.08 -2.61 -10.46; Ir -4.08 -2.61 -10.46; Ir 6.80 4.65 -8.09; Ir -5.44 -0.31 -10.19; Ir 1.36 1.29 11.44; Ir -1.36 1.29 11.44; Ir -5.44 -4.84 -9.26; Ir 4.08 3.87 10.51; Ir 4.08 1.29 11.44; Ir -4.08 1.29 11.44; Ir 5.44 4.04 -10.40; Ir -5.44 -3.27 10.70; Ir -6.80 -5.11 9.32; Ir 1.36 -5.38 -11.42; Ir -1.36 -5.38 -11.42; Ir 6.80 3.87 10.51; Ir -4.08 -5.38 -11.42; Ir -6.80 -5.38 -11.42"}, "run_times": ["relaxations with the learned potential PET-MAD, which propose the guest's sites, 4 runs (108 to 200 atoms): 107 to 429 s each on 16 vCPUs (AMD EPYC, Intel Xeon).", "r²SCAN relaxation, 3 runs (108 to 109 atoms): 135 to 345 s each on 8 vCPUs (AMD EPYC).", "r²SCAN single point, with a search for lower electronic states, in the DFT code, 3 runs (108 to 109 atoms): 302 to 504 s each on 16 vCPUs (AMD EPYC).", "PBEsol stresses of the perfect crystal, for its lattice, in the DFT code (1 atoms): 5 s on 16 vCPUs (AMD EPYC).", "PBEsol single point, with a search for lower electronic states, in the DFT code, 2 runs (108 to 109 atoms): 139 to 196 s each on 8 vCPUs (AMD EPYC).", "RPBE stresses of the perfect crystal, for its lattice, in the DFT code (1 atoms): 5 s on 16 vCPUs (AMD EPYC).", "RPBE single point, with a search for lower electronic states, in the DFT code, 2 runs (108 to 109 atoms): 145 to 190 s each on 8 vCPUs (AMD EPYC).", "r²SCAN relaxation, 2 runs (200 atoms): 14 to 30 s each on one H200.", "r²SCAN relaxation, 8 runs (200 to 201 atoms): 346 to 1,376 s each on 16 vCPUs (AMD EPYC, Intel Xeon).", "r²SCAN single point, with a search for lower electronic states, in the DFT code, 2 runs (200 atoms): 70 to 125 s each on one H200.", "r²SCAN single point, with a search for lower electronic states, in the DFT code, 6 runs (201 atoms): 1,156 to 3,848 s each on 32 vCPUs (AMD EPYC, Intel Xeon).", "PBEsol single point, with a search for lower electronic states, in the DFT code (201 atoms): 697 s on 16 vCPUs (AMD EPYC).", "PBEsol single point, with a search for lower electronic states, in the DFT code, 2 runs (200 atoms): 32 to 39 s each on one H200.", "RPBE single point, with a search for lower electronic states, in the DFT code (201 atoms): 1,317 s on 16 vCPUs (Intel Xeon).", "RPBE single point, with a search for lower electronic states, in the DFT code, 2 runs (200 atoms): 35 to 47 s each on one H200.", "r²SCAN relaxation, 2 runs (200 to 201 atoms): 698 to 1,048 s each on 32 vCPUs (AMD EPYC 9755, Intel Xeon).", "r²SCAN single point, with a search for lower electronic states, in the DFT code (201 atoms): 149 s on one H100.", "PBEsol single point, with a search for lower electronic states, in the DFT code (201 atoms): 50 s on one H100.", "RPBE single point, with a search for lower electronic states, in the DFT code (201 atoms): 43 s on one H100."]}